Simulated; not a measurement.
{"formula": "FrNb(PO4)2", "space_group": "C2/m", "property": "effective masses", "method": {"name": "r²SCAN without spin–orbit coupling or phonons, as the bare bands' conductivity masses, averaged over each edge's carriers at 300 K", "program": "The DFT code and BoltzTraP2 26.3.1"}, "notes": ["A carrier's mass is the harmonic mean over directions.", "The distance to the next band is the least at one k-point, among the states within 0.1 eV of the edge.", "Spin–orbit coupling on its heavy atoms can change the masses markedly.", "Coordinates of k are in the reciprocal axes of the conventional cell.", "The remaining notes are on the crystal's structure and ground state.", "Nearly all the compounds of Fr from which the hull is built are copies of like elements' compounds, so a missing competing phase is likelier than usual.", "In a wide-gap oxide of Ti, V, Nb, Ta, Mo or W, the gap in r²SCAN is typically 0 to 15% below the measured edge of absorption, by our tests."], "caution": "Some of these results are doubtful; see the notes after them.", "values": {"electron_mass_mₑ": 1.6, "electron_masses_by_direction_mₑ": {"along b": 0.74, "along a": 2.1, "normal to the ab plane": 27}, "electron_density_of_states_mass_mₑ": 2.3, "effective_density_of_conduction_states_at_300_K_per_cm3": 8.5e+19, "conduction_bottom_at": "Γ", "distance_to_the_next_conduction_band_eV": 0.12, "hole_mass_mₑ": 4.8, "hole_masses_by_direction_mₑ": {"along b": 2.1, "at 8° from the normal to the ab plane": 9.4, "at 8° from a": 17}, "hole_density_of_states_mass_mₑ": 5.5, "effective_density_of_valence_states_at_300_K_per_cm3": 3.2e+20, "valence_top_at": "zone-boundary point k = (1, 0, −0.5)", "distance_to_the_next_valence_band_eV": 0.08}, "structure": {"cell": {"a": 8.768, "b": 5.263, "c": 9.067, "beta": 93.38}, "sites": [["Fr", "2a", 0, 0, 0], ["Nb", "2c", 0, 0, 0.5], ["P", "4i", 0.356, 0, 0.688], ["O", "4i", 0.2101, 0, 0.5809], ["O", "4i", 0.3227, 0, 0.846], ["O", "8j", 0.0498, 0.2641, 0.3558]], "relaxed_in": "r²SCAN", "starting_structure": "a guess, made by putting other elements into another crystal's structure, with its cell estimated from like compounds, by learned potentials and a fit to DFT's volumes"}, "ground_state": {"method": "r²SCAN", "program": "dft", "energy_above_hull_meV_per_atom": 0, "magnetic_order": "none"}, "notes_on_the_results": {"on_the_method": {"known_error": "We have no test on bands as narrow as its holes', whose masses depend strongly on the functional, and whose real carriers often hop as small polarons, while in our tests the electrons' masses of 12 semiconductors were 8% off HSE06's."}}, "run_times": {"this_property": ["r²SCAN single point with band energies, 5 runs (12 atoms, 50 k-points): from 10 s (bands at 78 k-points) to 21 s (bands at 320 k-points) on 16 vCPUs (Intel Xeon), summing to 85 s.", "BoltzTraP2, band interpolation and Boltzmann transport (12 atoms, 7 bands, 592 irreducible k-points): 7 s on 4 vCPUs (AMD EPYC).", "Together these used 23 vCPU-minutes."]}}